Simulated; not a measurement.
{"formula": "Gd2O2(CO3)", "space_group": "Ama2", "property": "band gap", "method": {"name": "HSE06, without phonons or spin–orbit coupling", "program": "dft", "known_error": "In our tests on crystals other than halides to which it gave 4 to 6 eV, HSE06 missed 14 measured band gaps by 0.4 eV on average, nearly always too narrow, and 28 edges of absorption by as much, either way."}, "notes": ["HSE06's band edges were sought on its k-mesh, at points where the ground state's bands lie at or near their edges, and where its own levels pointed to a narrower gap. So a place that symmetry doesn't fix is usually taken from those bands, and is only rough.", "HSE06 with spin–orbit coupling isn't set up here for magnets.", "Coordinates of k are in the reciprocal axes of the conventional cell.", "The remaining notes are on the crystal's structure and ground state.", "r²SCAN can choose the wrong magnetic order, or give one to a crystal that really has none."], "values": {"band_gap_eV": 5.96, "gap_type": "direct", "valence_top_at": "near k = (0, 0, 0.64)", "conduction_bottom_at": "near k = (0, 0, 0.64)", "least_direct_gap_eV": 5.96, "band_gap_with_spin_orbit_eV": null}, "structure": {"cell": {"a": 15.332, "b": 6.688, "c": 3.951}, "sites": [["Gd", "8c", 0.0938, 0.1674, 0], ["C", "4b", 0.25, 0.0359, 0.3878], ["O", "4b", 0.25, 0.1254, 0.1043], ["O", "8c", 0.0573, 0.3318, 0.5024], ["O", "8c", 0.1757, 0.4932, 0.0225]], "relaxed_in": "r²SCAN", "starting_structure": "a guess, made by putting other elements into another crystal's structure, and relaxing or resizing it with learned potentials"}, "ground_state": {"method": "r²SCAN", "program": "dft", "energy_above_hull_meV_per_atom": 0, "band_gap_eV": 4.53, "magnetic_order": "antiferromagnetic"}, "run_times": {"this_property": ["HSE06 single point with band energies (16 atoms, 30 k-points, bands at 7 k-points, spin-polarised): 71 s on 16 vCPUs (Intel Xeon)."]}}